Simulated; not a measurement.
{"formula": "Fr4O5At", "space_group": "I4", "property": "band gap", "method": {"name": "HSE06, without phonons or spin–orbit coupling, but for the values that name the coupling", "program": "dft", "known_error": "We have no test on such magnets, and in our tests on 44 magnetic insulators of 3d metals HSE06 missed the measured gap by 0.7 eV on average."}, "notes": ["Whether the gap is direct is judged in the zone of the magnetic cell, which is 4 times as large as the crystal's primitive cell and folds its bands.", "That is with the moments along c, and is only an estimate, since a magnet's band edges may be other states in the two methods.", "The remaining notes are on the crystal's structure and ground state.", "Nearly all the compounds of At and Fr from which the hull is built are copies of like elements' compounds, so a missing competing phase is likelier than usual.", "Spin–orbit coupling, left out unless a result names it, is strong in At. In our r²SCAN tests it raised four astatides' formation energies by 0.2 eV per At atom, lowered KAtF₄'s by as much, and narrowed the astatides' gaps by up to 0.9 eV.", "r²SCAN+rVV10 can choose the wrong magnetic order, or give one to a crystal that really has none."], "caution": "The crystal's structure or ground state is in some doubt; see the notes after the results.", "values": {"band_gap_eV": 1.61, "gap_type": "direct", "least_direct_gap_eV": 1.61, "band_gap_with_spin_orbit_eV": 1.59, "sizes_of_the_largest_moments_within_atomic_spheres_μB": {"O": 0.21}}, "structure": {"cell": {"a": 9.146, "c": 6.085}, "sites": [["Fr", "8c", 0.0948, 0.3023, 0], ["O", "2a", 0, 0, 0.1563], ["O", "8c", 0.0773, 0.2119, 0.5081], ["At", "2a", 0, 0, 0.4763]], "relaxed_in": "r²SCAN+rVV10", "starting_structure": "a guess, made by putting other elements into another crystal's structure, with its cell estimated from like compounds, by learned potentials and a fit to DFT's volumes"}, "ground_state": {"method": "r²SCAN+rVV10", "program": "dft", "energy_above_hull_meV_per_atom": 6, "band_gap_eV": 0.81, "band_gap_with_spin_orbit_eV": 0.79, "magnetic_order": "antiferromagnetic"}, "notes_on_the_results": {"notes": ["The gap with spin–orbit coupling is HSE06's, less the 0.02 eV that the coupling takes from the gap in r²SCAN+rVV10 on this structure.", "The coupling changes the ground state's gap by at most a third, and on average narrows its direct gaps by under a third of the least one, so the bands are taken not to be inverted by it.", "The remaining notes are on the crystal's structure and ground state.", "The ground state's band edges weren't searched for again with spin–orbit coupling, so its gap with that may be too wide."]}, "run_times": {"this_property": ["HSE06 single point with band energies (40 atoms, 4 k-points, bands at 2 k-points, spin-polarised): 2.3 min on 32 vCPUs (Intel Xeon)."]}}